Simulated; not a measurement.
{"film": "amorphous InGaZnO₄ of low density (4.75 g/cm³)", "defect": "one added F", "series": "Added F atoms in amorphous InGaZnO₄ of low density (4.75 g/cm³), from site to site", "method": "Plane-wave PAW DFT in our DFT code, at the one k-point (¼, ¼, ¼) and at the film's own fixed lattice. r²SCAN found the structures, with the middle of a smooth cutoff at 330 eV in the searches and then at 540 eV. HSE06, DD-PBE0 and HISS are single points at those structures, at 510 eV. DD-PBE0 has 1/ε∞ = 0.337 of exact exchange, by the film's calculated ε∞, and HISS is a double range-separated hybrid. An even number of electrons was relaxed without spin, and then tested for a lower magnetic state in r²SCAN, but not in the hybrids. \"HSE06, relaxed\" is no single point, but has each structure converged again in HSE06. At each charge DFT relaxed starting structures about the site. Where a first round of those gave a form of the wanted sort, with an even number of electrons, a learned potential proposed more. The lowest form of that sort was taken, which needn't be the lowest in the cell. Where hops were searched, it then settled, step by step, into any lower minimum that it reaches with its charge kept, either over less than 0.2 eV or, if that minimum is no hop away, by a way no higher than its lowest hop. The film wasn't annealed about it. Only the ion F⁻ was searched, between the film's atoms or in the place of an O that it pushes out. The first starts lay within about 3.5 Å of the chosen O, and were followed wherever they relaxed to. A hop moves the defect by over 1.5 Å, or changes which anions are bonded to each other. It keeps its charge all the way, and in r²SCAN has a barrier back of at least 0.15 eV. Ways on which the charge leaves for a band weren't aimed at, and don't count. A move of under 2.5 Å counts only if the ion both loses a metal and gains one. Changing places with an O was hardly searched. A hop may only cross the void that it's in, and leaving that can take several times as much, so the lowest doesn't show how mobile it is. A hop's barrier is r²SCAN's highest saddle over the start, with no zero-point energy or correction for images. Where it has several, those within 0.1 eV of that one were tested too, and some lower ones, as where its prefactor is large. Its rate adds the waiting time over any of them that lengthens the wait by a quarter or more in some method. An untested one may still be the slowest. A rate is along that one way, and counts no time in any minimum but the start. A hop's end may fall further. A single hop may be undone, so these aren't the activation energies of diffusion. Climbing-image nudged elastic bands (NEBs) ran towards the likeliest neighbouring minima. A saddle was sought at each hump, and any that converged was relaxed down both sides, until saddles, or NEBs with no hump, joined the two ends, or a few rounds had run. The lowest hops found are given, with each sort of end in turn. Rates are from harmonic transition-state theory with quantum modes and no thermal expansion, times Skodje and Truhlar's tunnelling factor for a parabolic barrier. A prefactor is one saddle's rate divided by exp(−barrier/kT), so it includes the zero-point energy, which the barrier leaves out. Every method's rate has r²SCAN's prefactor, in which any other mode within 15 cm⁻¹ of zero counts as 15. The modes are the whole cell's, at the lower cutoff. Structures and charges are r²SCAN's. A way that was still unjoined after a few rounds of NEBs was dropped, unless those put it under every joined hop, in which case more were run. In, Ga and Zn count as bonded to O, F or N within 2.65, 2.35 and 2.5 Å, and to Cl within 0.35 more. Two anions are bonded within 2.1 Å, or 2.3 with Cl. A metal's count of O leaves out an added O₂. Its bond to O is broken or made if it passes that length by 0.15 Å on both sides.", "film's_making": "The film is modelled by 8 cubic, periodic and stoichiometric cells of 168 atoms, with no surface and no hydrogen of their own. A learned potential cooled each from a melt, at 10 K/ps from 1,900 to 700 K, in a swollen box that it then released, which left it less dense, with wider voids. r²SCAN relaxed the cells to zero pressure, though a cube keeps a shear stress of about 1 GPa, and aged them: it put a vacancy (neutral, and +2) or a proton at each O, or a hydride beside each metal atom, relaxed, undid that and relaxed again, and kept any form that was over 0.04 eV lower with no O–O or metal–metal bond. A wider search can still find lower ones. A sputtered or ALD film isn't made so, and its structure may differ.", "known_errors": "At 14 sites of seven such defects in two compositions, r²SCAN's search was repeated with about twice the starts and paths. Two, of F and Cl in an O's place, found lower starts and hadn't ended. Of the others' 14 lowest barriers, eight stayed within 0.05 eV, and six fell, by 3 to 23%, so a lower hop is often missed. Converged again in cells four times as large, in r²SCAN at the lower cutoff, 13 barriers moved by 0.06 eV (root mean square; 4% of their mean), and one of them by about 20%. Another, which moves 26 atoms, didn't converge there. At the same structures, 94 r²SCAN barriers, none of them O₂'s, differed in VASP by 0.05 eV (root mean square; 4% of their mean), and the oxide ion's by 9%. Against the RPA at the same structures, 131 barriers of F, Cl, N₂ and the oxide ion differed by 8% in r²SCAN, 4% in HSE06, 5% in DD-PBE0 and 14% in HISS (root mean squares, over their mean of 1.3 eV). These defects' prefactors weren't tested, and nor was the harmonic approximation.", "lab_check": "We know of no measured barrier or rate that is surely this defect's, so these values are unchecked.", "cell": {"atoms": "In24 Ga24 Zn24 O96", "side_Å": 13.65, "film's_density_g/cm³": 4.75}, "site": "cell 3, site 119, an O that was chosen at random, apart from its cell's others", "charges": [{"charge": "−1", "start": {"it_is": "a fluoride ion", "its_anions": [{"atom": "F", "its_metals_(and_how_many_O_each_has)": "Ga at 2.06 Å (4 O), In at 2.18 Å (5 O)", "Bader_charge_e": -0.8}]}, "search": "21 relaxations at neighbouring places, 17 NEBs and 25 saddles, some of which may be the same", "hops": [{"hop": "F moves to another place", "found_by": "the search from cell 3, site 133, which reached this same start", "its_move_Å": 2.95, "its_metals": {"kept": "none", "lost": "InGa", "gained": "InZn"}, "saddles_on_the_way": 4, "film's_change": {"furthest_move": "F by 2.95 Å", "move_over_0.5_Å": "1 F and 3 O", "bonds_broken": "3 Zn–O", "bonds_made": "3 In–O, 1 Ga–O and 1 Zn–O"}, "saddle": {"its_unstable_mode_moves_most": "F", "its_anions": [{"atom": "F", "its_metals_(and_how_many_O_each_has)": "Zn at 1.89 Å (3 O)", "Bader_charge_e": -0.8}], "atoms_within_3.5_Å_of_the_moving_F_xyz": "F 0.00 0.00 0.00; Zn -1.54 -0.10 1.10; O -0.44 -0.74 2.65; In 1.39 0.29 2.65; O 1.93 -1.72 -1.55; O 2.74 -0.64 1.31; In 3.03 -0.09 -0.75; O -2.25 1.51 1.78; Zn -0.74 -2.59 1.99; In 0.44 -3.07 -1.33; O -2.66 -1.72 1.18; O 2.87 1.86 -0.09; O 0.75 -3.21 0.92; O 0.38 2.98 -1.73", "imaginary_wavenumber_cm⁻¹": 92}, "end": {"it_is": "a fluoride ion", "its_anions": [{"atom": "F", "its_metals_(and_how_many_O_each_has)": "Zn at 1.94 Å (3 O), In at 2.31 Å (5 O)", "Bader_charge_e": -0.8}]}, "end_over_the_start_eV": {"r²SCAN": -0.08, "HSE06": -0.07, "DD-PBE0": -0.06, "HISS": -0.03, "HSE06, relaxed": -0.07}, "barrier_eV": {"r²SCAN": 0.36, "DD-PBE0": 0.4, "HISS": 0.45, "HSE06, relaxed": 0.36}, "barrier's_range_across_methods": {"eV": 0.1, "percent_of_their_mean": 25}, "zero-point_change_eV": -0.03, "other_saddles_that_slow_it": [{"over_r²SCAN's_highest_eV": {"r²SCAN": -0.08, "HSE06": 0.05, "DD-PBE0": -0.01, "HISS": -0.06}, "imaginary_wavenumber_cm⁻¹": 56, "zero-point_change_eV": -0.01, "prefactor_THz": {"100 °C": 5.8, "250 °C": 5.7, "400 °C": 5.7}}, {"over_r²SCAN's_highest_eV": {"r²SCAN": -0.1, "HSE06": 0.06, "DD-PBE0": 0.02, "HISS": -0.02}, "imaginary_wavenumber_cm⁻¹": 89, "zero-point_change_eV": -0.03, "prefactor_THz": {"100 °C": 11.0, "250 °C": 10.0, "400 °C": 10.0}}], "rates": {"100 °C": {"prefactor_THz": 14.0, "log10_of_the_rate_per_second": {"r²SCAN": 8.2, "HSE06": 7.1, "DD-PBE0": 7.1, "HISS": 6.7, "HSE06, relaxed": 7.1}, "range_in_decades": 1.4}, "250 °C": {"prefactor_THz": 13.0, "log10_of_the_rate_per_second": {"r²SCAN": 9.5, "HSE06": 8.6, "DD-PBE0": 8.6, "HISS": 8.4, "HSE06, relaxed": 8.6}, "range_in_decades": 1.1}, "400 °C": {"prefactor_THz": 13.0, "log10_of_the_rate_per_second": {"r²SCAN": 10.1, "HSE06": 9.5, "DD-PBE0": 9.5, "HISS": 9.3, "HSE06, relaxed": 9.5}, "range_in_decades": 0.9}}, "notes": ["Its rates count the other saddles given too, while the barrier and the prefactor beside them are those of r²SCAN's highest alone. A height over it is from single points at both saddles, as the search left them, with spin tested only at a narrow gap. Relaxed HSE06 takes HSE06's."]}, {"hop": "F moves to another place", "its_move_Å": 3.12, "its_metals": {"kept": "none", "lost": "InGa", "gained": "InZn"}, "saddles_on_the_way": 3, "film's_change": {"furthest_move": "F by 3.12 Å", "move_over_0.5_Å": "1 F, 4 O and 2 In", "bonds_broken": "2 Zn–O", "bonds_made": "1 In–O"}, "saddle": {"its_unstable_mode_moves_most": "F", "its_anions": [{"atom": "F", "its_metals_(and_how_many_O_each_has)": "Zn at 1.90 Å (3 O)", "Bader_charge_e": -0.8}], "atoms_within_3.5_Å_of_the_moving_F_xyz": "F 0.00 0.00 0.00; Zn -1.49 -0.06 1.17; O -0.33 -0.85 2.59; O 1.94 -1.60 -1.54; In 1.44 0.29 2.68; In 3.12 -0.07 -0.67; O -2.07 1.62 1.85; O 2.87 -0.59 1.38; In 0.49 -3.01 -1.24; Zn -0.65 -2.75 1.80; O -2.91 -1.35 1.24; O 2.93 1.89 0.00", "imaginary_wavenumber_cm⁻¹": 100}, "end": {"it_is": "a fluoride ion", "its_anions": [{"atom": "F", "its_metals_(and_how_many_O_each_has)": "Zn at 1.98 Å (3 O), In at 2.32 Å (5 O)", "Bader_charge_e": -0.8}]}, "end_over_the_start_eV": {"r²SCAN": 0.09, "HSE06": 0.21, "DD-PBE0": 0.2, "HISS": 0.24}, "barrier_eV": {"r²SCAN": 0.56, "HSE06": 0.67, "DD-PBE0": 0.68, "HISS": 0.71}, "barrier's_range_across_methods": {"eV": 0.15, "percent_of_their_mean": 22}, "zero-point_change_eV": -0.03, "rates": {"100 °C": {"prefactor_THz": 17.0, "log10_of_the_rate_per_second": {"r²SCAN": 5.6, "HSE06": 4.2, "DD-PBE0": 4.1, "HISS": 3.7}, "range_in_decades": 2.0}, "250 °C": {"prefactor_THz": 17.0, "log10_of_the_rate_per_second": {"r²SCAN": 7.8, "HSE06": 6.8, "DD-PBE0": 6.7, "HISS": 6.4}, "range_in_decades": 1.4}, "400 °C": {"prefactor_THz": 16.0, "log10_of_the_rate_per_second": {"r²SCAN": 9.0, "HSE06": 8.2, "DD-PBE0": 8.1, "HISS": 7.9}, "range_in_decades": 1.1}}, "notes": ["At the saddle, relaxing in HSE06 led to another structure, with a move of 0.5 Å, so that has no value.", "At the end, relaxing in HSE06 led to another structure, with a move of 0.8 Å, so that has no value."]}, {"hop": "F moves to another place", "its_move_Å": 3.55, "its_metals": {"kept": "none", "lost": "InGa", "gained": "In2Zn"}, "saddles_on_the_way": 1, "film's_change": {"furthest_move": "F by 3.55 Å", "move_over_0.5_Å": "1 F and 2 O", "bonds_broken": "1 In–O and 1 Zn–O", "bonds_made": "1 Ga–O"}, "saddle": {"its_unstable_mode_moves_most": "F", "its_anions": [{"atom": "F", "its_metals_(and_how_many_O_each_has)": "Ga at 2.03 Å (4 O), In at 2.36 Å (5 O), In at 2.51 Å (5 O), In at 2.60 Å (5 O)", "Bader_charge_e": -0.83}], "atoms_within_3.5_Å_of_the_moving_F_xyz": "F 0.00 0.00 0.00; Ga -0.70 1.32 -1.38; In -0.66 -1.45 1.74; O 0.03 -0.10 -2.44; O 0.96 -0.07 2.31; In 2.27 -0.65 0.87; O -1.40 2.10 0.18; O 0.60 -2.45 0.32; In -0.20 1.73 1.93; In 0.88 -1.83 -1.74; O -1.60 0.27 2.64; O 0.68 2.50 -1.82; O 1.33 2.91 0.94; O 2.91 -1.60 -0.97", "imaginary_wavenumber_cm⁻¹": 90}, "end": {"it_is": "a fluoride ion", "its_anions": [{"atom": "F", "its_metals_(and_how_many_O_each_has)": "Zn at 2.08 Å (3 O), In at 2.18 Å (4 O), In at 2.42 Å (5 O)", "Bader_charge_e": -0.81}]}, "end_over_the_start_eV": {"r²SCAN": 0.76, "HSE06": 0.75, "DD-PBE0": 0.74, "HISS": 0.73, "HSE06, relaxed": 0.75}, "barrier_eV": {"r²SCAN": 1.35, "HSE06": 1.36, "DD-PBE0": 1.41, "HISS": 1.47, "HSE06, relaxed": 1.36}, "barrier's_range_across_methods": {"eV": 0.13, "percent_of_their_mean": 9}, "zero-point_change_eV": -0.02, "rates": {"100 °C": {"prefactor_THz": 12.0, "log10_of_the_rate_per_second": {"r²SCAN": -5.1, "HSE06": -5.3, "DD-PBE0": -5.9, "HISS": -6.9, "HSE06, relaxed": -5.3}, "range_in_decades": 1.7}, "250 °C": {"prefactor_THz": 11.0, "log10_of_the_rate_per_second": {"r²SCAN": 0.1, "HSE06": 0.0, "DD-PBE0": -0.5, "HISS": -1.2, "HSE06, relaxed": -0.1}, "range_in_decades": 1.2}, "400 °C": {"prefactor_THz": 11.0, "log10_of_the_rate_per_second": {"r²SCAN": 3.0, "HSE06": 2.9, "DD-PBE0": 2.5, "HISS": 2.0, "HSE06, relaxed": 2.9}, "range_in_decades": 0.9}}}], "barriers_of_the_other_hops_that_were_found,_in_r²SCAN_at_the_lower_cutoff_eV": [1.88, 1.9, 2.01, 2.13, 2.23]}], "note_on_the_runs": "A run of rough relaxations has up to four, with the time of all and the steps of the longest.", "run_times": ["rough r²SCAN relaxations of a search, in our DFT code, 12 runs (169 atoms): 348 to 2,682 s each on 4 vCPUs (AMD EPYC, Intel Xeon).", "rough r²SCAN bands, with their saddles and descents, in our DFT code, 46 runs (169 atoms): 270 to 12,789 s each on 4 vCPUs (AMD EPYC, Intel Xeon).", "r²SCAN saddle search and single point, in our DFT code, 6 runs (169 atoms): 342 to 513 s each on 8 vCPUs (AMD EPYC, AMD EPYC 9755, Intel Xeon).", "single points in HSE06, DD-PBE0, HISS, with the search for lower states, in our DFT code, 8 runs (169 atoms): 41 to 68 s each on one H100.", "HSE06 saddle search and single point, in our DFT code, 6 runs (169 atoms): 30 to 116 s each on one H100.", "r²SCAN relaxation and single point, in our DFT code, 4 runs (169 atoms): 306 to 326 s each on 8 vCPUs (AMD EPYC 9755, Intel Xeon).", "HSE06 relaxation and single point, in our DFT code, 4 runs (169 atoms): 23 to 28 s each on one H100.", "the whole cell's rough r²SCAN force constants, by finite differences, in our DFT code, 8 runs (169 atoms): 226 to 296 s each on one H100.", "a rough r²SCAN saddle and its descents, in our DFT code, 2 runs (169 atoms): 761 to 1,170 s each on 4 vCPUs (AMD EPYC, Intel Xeon).", "single points in r²SCAN, HSE06, DD-PBE0, HISS, with the search for lower states, in our DFT code, 3 runs (169 atoms): 44 to 55 s each on one H100."]}